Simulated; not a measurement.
{"property": "how strain changes a point defect's energies", "host": "quartz-type GeO2", "formula": "GeO2", "defect": "a vacancy of O paired with a vacancy of O", "symbol": "v_O–v_O", "method": "Plane-wave PAW DFT, in a supercell of 126 sites with one k-point away from Γ, Gaussian smearing of 0.01 eV and no symmetry, at 0 K and without vibrations, dispersion or spin–orbit coupling. Each charge starts from its own lowest site, structure and spin, which a search of many sites, rebonded shapes and random moves had found in r²SCAN and HSE06, without strain and with an older build. HSE06 relaxed the atoms to 0.005 eV/Å without strain, and to 0.01 at each strain of the series. DD-r²SCAN and r²SCAN each moved the atoms again, without strain. Each method has its own lattice and elastic constants, and its cutoff's middle is 510 eV in HSE06, 570 eV in DD-r²SCAN and 570 eV in r²SCAN. DD-r²SCAN is a dielectric-dependent global hybrid on r²SCAN, whose 33.9% of exact exchange is the inverse of r²SCAN's optical permittivity. Each relaxed cell was searched for lower electronic states, with an open shell's net spin held. A strained one starts from the unstrained structure and magnetic order, so another form may come lower under strain. Dipoles come from the stress less the perfect supercell's, averaged over the defect's own symmetry. Charged formation energies have Kumagai and Oba's correction, with r²SCAN's static permittivity and its slope in the strain. Their dipoles take the band edge's own slope, in place of the program's estimated offset.", "known_error": "Against measurements, and as a share of their mean size, HSE06 missed the volumes of 12 dopants in Si, Ge, GaAs and diamond by 20% on average, the pressure shifts of 16 levels in Si, Ge, GaAs and InP by 19%, and the traceless dipoles of 6 defects in Si and diamond by 26%, with every clear sign right. Most of those levels' shifts are largely the band's own. No other host was checked, and so no oxide or nitride.", "definitions": "Strain and stress are positive in tension. The conventional cell's a lies along x and its b in the plane of x and y, and tensors are listed as xx, yy, zz, yz, xz and xy. The elastic dipole is minus the formation energy's slope in the strain, with the atoms' chemical potentials fixed. The relaxation volume is that energy's slope in the pressure, where 1 Å³ is 6.24 meV/GPa. It's the crystal's change of volume at a fixed number of sites. An atom's listed neighbours are only its nearest, and may leave out bonds that are over about a tenth longer. So these volumes and the series leave out the new site that a vacancy's atom may take elsewhere, which its formation volume and enthalpy would include. A charged defect's values depend on where its electrons go, and have the Fermi level tied to the valence band's top unless they name the conduction band. Where a strain splits either edge, dipoles and slopes take its mean, while the series takes the highest valence state and the lowest conduction one. Under biaxial strain the crystal is a film on the named plane with a free face, and under uniaxial stress a bar along the named direction with free sides, both by linear elasticity. Slopes are for the printed orientation under each equivalent plane or direction. The series takes at each sign the one that lowers the energy most, as if the defect could turn. Each charge is oriented and turned by itself, so the difference of two charges' printed slopes needn't be a level's. The values hold only for the printed form and its copies under the host's symmetry. Any form on an unlike site or along an unlike bond wasn't strained, though it can lie close in energy and have slopes of the other sign.", "notes": ["By the search it can also take the charge +2 and +4, at which it wasn't strained.", "All the methods share a supercell and k-point that needn't have the host's symmetry. Where an unpaired electron has nearly equal orbitals to choose from, that can pick one or turn the dipole."], "host_crystal": {"space_group": "P3_121", "a_b_c_Å": {"HSE06": [5.066, 5.066, 5.698], "DD-r²SCAN": [4.996, 4.996, 5.633], "r²SCAN": [4.987, 4.987, 5.675]}, "volume_per_atom_Å3": {"HSE06": 14.07, "DD-r²SCAN": 13.53, "r²SCAN": 13.58}, "bulk_modulus_GPa": {"HSE06": 37, "DD-r²SCAN": 39, "r²SCAN": 40}, "elastic_constants_in_HSE06_GPa": {"C11": 62, "C12": 19, "C13": 22, "C14": -3, "C24": 3, "C33": 99, "C44": 37, "C56": -3, "C66": 22}, "band_gap_eV": {"HSE06": 5.51, "DD-r²SCAN": 7.84, "r²SCAN": 4.22}, "gap_under_pressure_meV_per_GPa": {"HSE06": 56.0, "DD-r²SCAN": 51.3, "r²SCAN": 41.7}, "dipole_to_add_per_unit_charge_for_the_conduction_band_in_HSE06_eV": [2.2, 2.2, 1.5, 0.0, 0.0, 0.0]}, "states": [{"charge": 0, "net_spin_μB": 0, "structure_in_HSE06": {"point_group_within_0.1_Å": "1", "in_words": "A site of O, which in the perfect crystal has 2 neighbours at a mean 1.74 Å, is empty, with 2 Ge at 1.43 to 1.47 Å from its middle. A site of O, which in the perfect crystal has 2 neighbours at a mean 1.74 Å, is empty, with 1 Ge at 1.34 Å and 1 Ge at 1.52 Å from its middle. The host's other largest moves are O by 0.60 Å, Ge by 0.44 Å, O by 0.41 Å and Ge by 0.38 Å.", "nearest_atoms_Å": ["Ge 1.47 -0.17 -1.67", "Ge -0.26 1.95 0.26", "Ge -1.08 0.16 1.79", "Ge 2.27 -2.01 -0.17", "O 0.74 1.27 -1.00", "O -1.65 -1.36 1.14"]}, "elastic_dipole_eV": {"HSE06": [-2.9, -4.8, -6.6, 4.7, 0.4, 0.1], "DD-r²SCAN": [-2.8, -4.4, -6.6, 4.5, 0.3, 0.1], "r²SCAN": [-2.5, -4.5, -6.6, 4.2, 0.2, 0.1]}, "relaxation_volume_Å3": {"HSE06": -18.9, "DD-r²SCAN": -17.2, "r²SCAN": -16.1}, "slopes_of_the_formation_energy": {"meV_per_%_of_biaxial_strain": {"(0 0 1)": {"HSE06": 47, "DD-r²SCAN": 44, "r²SCAN": 40}}, "meV_per_%_of_strain_under_uniaxial_stress": {"[1 0 0]": {"HSE06": 0, "DD-r²SCAN": 1, "r²SCAN": 0}, "[1 1 0]": {"HSE06": 25, "DD-r²SCAN": 22, "r²SCAN": 19}, "[0 1 0]": {"HSE06": 28, "DD-r²SCAN": 25, "r²SCAN": 21}}}}, {"charge": -1, "net_spin_μB": 1, "structure_in_HSE06": {"point_group_within_0.04_Å": "2", "in_words": "A site of O, which in the perfect crystal has 2 neighbours at a mean 1.74 Å, is empty, with 2 Ge at 1.45 to 1.57 Å from its middle. A site of O, which in the perfect crystal has 2 neighbours at a mean 1.74 Å, is empty, with 2 Ge at 1.45 to 1.56 Å from its middle. The host's other largest moves are Ge by 0.33 Å, Ge by 0.32 Å and Ge by 0.32 Å. The largest moments, in μB, are 0.24 on Ge, 0.20 on Ge and 0.20 on Ge.", "nearest_atoms_Å": ["Ge -2.03 0.87 1.68", "Ge 1.72 -1.29 -1.68", "Ge -0.40 -0.64 0.00"]}, "elastic_dipole_eV": {"HSE06": [-0.7, -0.9, -3.7, 0.1, -0.2, -0.2], "DD-r²SCAN": [-1.0, -1.4, -4.9, 0.2, -0.3, -0.3], "r²SCAN": [-0.8, -1.0, -4.6, 0.2, -0.3, -0.2]}, "relaxation_volume_Å3": {"HSE06": -5.9, "DD-r²SCAN": -7.8, "r²SCAN": -6.1}, "relaxation_volume_with_the_Fermi_level_at_the_conduction_band_Å3": {"HSE06": -14.9, "DD-r²SCAN": -16.1, "r²SCAN": -12.7}, "slopes_of_the_formation_energy": {"meV_per_%_of_biaxial_strain": {"(0 0 1)": {"HSE06": 0, "DD-r²SCAN": 4, "r²SCAN": -3}}, "meV_per_%_of_strain_under_uniaxial_stress": {"[1 0 0], [0 1 0]": {"HSE06": -1, "DD-r²SCAN": -1, "r²SCAN": -3}, "[1 1 0]": {"HSE06": 3, "DD-r²SCAN": 6, "r²SCAN": 2}}}}], "levels": [{"transition": "(0/-1)", "notes": ["These charges' lowest forms are different centres, on unlike sites, along unlike axes or with their parts exchanged. So this level and its shifts hold only if the defect can move from one to the other."], "above_the_valence_band_eV": {"HSE06": 5.18, "DD-r²SCAN": 6.67, "r²SCAN": 4.16}, "growth_of_its_distance_from_the_valence_band_meV_per_GPa": {"HSE06": 81, "DD-r²SCAN": 59, "r²SCAN": 63}, "growth_of_its_distance_from_the_conduction_band_meV_per_GPa": {"HSE06": -25, "DD-r²SCAN": -7, "r²SCAN": -21}}], "agreement_of_the_methods": "Each of the defect's volumes and slopes has 3 methods. Of the 8 that aren't close to zero, they agree on every sign, and their range is a median 23% of the largest size. They agree on the order of the charges' volumes.", "series_in_HSE06": {"hydrostatic_pressure": {"volume_change_%": [-1.5, 0.0, 1.5], "pressure_GPa": [0.57, 0.0, -0.55], "band_gap_eV": [5.543, 5.513, 5.48], "charge_0": {"change_in_formation_energy_meV": [-65, 0, 65], "mean_distance_from_an_empty_site_of_O_to_its_neighbours_Å": [1.442, 1.438, 1.434]}, "charge_-1": {"change_in_formation_energy_meV": [-21, 0, 16], "mean_distance_from_an_empty_site_of_O_to_its_neighbours_Å": [1.502, 1.506, 1.51]}, "(0/-1)_between_different_centres_above_the_valence_band_eV": [5.22, 5.176, 5.126]}, "biaxial_strain_on_(0 0 1)": {"strain_%": [-2.0, -1.0, 0.0, 1.0, 2.0], "stress_GPa": [-1.51, -0.73, 0.0, 0.7, 1.36], "volume_change_per_unit_strain": 1.55, "band_gap_eV": [5.557, 5.546, 5.513, 5.474, 5.432], "rise_of_the_valence_top_beyond_its_mean_slope_meV": [26, 3, 0, 0, 0], "charge_0": {"change_in_formation_energy_meV": [-95, -47, 0, 46, 93], "mean_distance_from_an_empty_site_of_O_to_its_neighbours_Å": [1.447, 1.443, 1.438, 1.433, 1.429]}, "charge_-1": {"change_in_formation_energy_meV": [-28, -2, 0, -5, -15], "mean_distance_from_an_empty_site_of_O_to_its_neighbours_Å": [1.503, 1.504, 1.506, 1.506, 1.51]}, "(0/-1)_between_different_centres_above_the_valence_band_eV": [5.242, 5.221, 5.176, 5.124, 5.068]}, "uniaxial_stress_along_[1 0 0]_unless_another_is_named": {"strain_%": [-1.0, 0.0, 1.0], "stress_GPa": [-0.52, 0.0, 0.54], "volume_change_per_unit_strain": 0.58, "band_gap_eV": [5.525, 5.513, 5.498], "charge_0": {"direction": ["[0 1 0]", null, "[1 0 0]"], "change_in_formation_energy_meV": [-27, 0, 1], "mean_distance_from_an_empty_site_of_O_to_its_neighbours_Å": [1.44, 1.438, 1.437]}, "charge_-1": {"direction": ["[1 1 0]", null, "[1 0 0]"], "change_in_formation_energy_meV": [-2, 0, -4], "mean_distance_from_an_empty_site_of_O_to_its_neighbours_Å": [1.506, 1.506, 1.507]}, "(0/-1)_between_different_centres_above_the_valence_band_eV": [5.201, 5.176, 5.17]}}, "run_times": ["HSE06 relaxation and search for lower states of the perfect supercell, in the DFT code (126 atoms): 28 s on one H200.", "HSE06 relaxation and search for lower states, in the DFT code, 2 runs (124 atoms): 33 to 40 s each on one H100.", "HSE06 relaxations and searches for lower states under strain of the perfect supercell, in the DFT code, 5 runs (126 atoms): 38 to 70 s each on one H200.", "HSE06 relaxations and searches for lower states under strain, in the DFT code, 2 runs (124 atoms): 135 to 155 s each on one H100.", "DD-r²SCAN relaxation and search for lower states of the perfect supercell, in the DFT code (126 atoms): 34 s on one H200.", "DD-r²SCAN relaxation and search for lower states, in the DFT code, 2 runs (124 atoms): 35 to 47 s each on one H100.", "r²SCAN relaxation and search for lower states of the perfect supercell, in the DFT code (126 atoms): 163 s on 8 vCPUs (AMD EPYC).", "r²SCAN relaxation and search for lower states, in the DFT code, 2 runs (124 atoms): 92 to 1,190 s each on 8 vCPUs (AMD EPYC, Intel Xeon)."]}